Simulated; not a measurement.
{"series": "Ordered monolayers: R = undec-10-enyl; bare Rh(111); 5.36 molecules per nm²", "what_changes": "the head", "about": "These values are gathered from the members' own records, and the series may have further members that aren't given here. A pair of members is compared in the methods that have both. The methods disagree on it if two put it in opposite orders, each by more than any stated margin, and it's otherwise too close to tell if one is within that margin. Signs are counted likewise. A percentage is null where the mean size is within the margin. Agreement between methods doesn't show that they're right.", "quantities": [{"quantity": "the energy of the equation, per molecule, in eV", "methods_and_checks": ["Plane-wave PAW DFT in VASP 6.6.1, at 0 K with no vibrations. rev-vdW-DF2 relaxed the structures, and r²SCAN+rVV10, optB88-vdW and BEEF-vdW are single points on those. These calculations missed our marks against measured monolayers, as their changes of work function are off by 69 to 87%, mostly too negative, and their energies are unchecked. A second, harder search of 55 random layers found a packing over 0.1 eV lower for 3 of them, by up to 0.3 eV (16%). It moved their changes of work function, which depend strongly on the packing, by about 0.14 eV (12%) on average, and by up to 1.6 eV."], "members": [{"member": "R–COOH → RCOO* + ½ H₂", "rev-vdW-DF2": -1.61, "r²SCAN+rVV10": -1.79, "optB88-vdW": -2.08, "BEEF-vdW": -1.25}, {"member": "R–SH → RS* + ½ H₂", "rev-vdW-DF2": -2.62, "r²SCAN+rVV10": -2.79, "optB88-vdW": -2.91, "BEEF-vdW": -2.15}], "agreement": {"margin": 0.1, "all methods": {"on_each_member's_sign": {"agree": 2, "disagree": 0}, "on_each_pair's_order": {"agree": 1, "disagree": 0}}, "r²SCAN+rVV10 against rev-vdW-DF2": {"on_each_member's_sign": {"agree": 2, "disagree": 0}, "on_each_pair's_order": {"agree": 1, "disagree": 0}, "mean_difference": -0.175, "mean_absolute_difference_as_percent_of_the_mean_size": 8.3, "mean_absolute_difference_in_changes_between_members_as_percent_of_their_mean_size": 1.0}, "optB88-vdW against rev-vdW-DF2": {"on_each_member's_sign": {"agree": 2, "disagree": 0}, "on_each_pair's_order": {"agree": 1, "disagree": 0}, "mean_difference": -0.38, "mean_absolute_difference_as_percent_of_the_mean_size": 18.0, "mean_absolute_difference_in_changes_between_members_as_percent_of_their_mean_size": 17.8}, "BEEF-vdW against rev-vdW-DF2": {"on_each_member's_sign": {"agree": 2, "disagree": 0}, "on_each_pair's_order": {"agree": 1, "disagree": 0}, "mean_difference": 0.415, "mean_absolute_difference_as_percent_of_the_mean_size": 19.6, "mean_absolute_difference_in_changes_between_members_as_percent_of_their_mean_size": 10.9}}}, {"quantity": "the change of work function, in eV", "methods_and_checks": ["Plane-wave PAW DFT in VASP 6.6.1, at 0 K with no vibrations. rev-vdW-DF2 relaxed the structures, and r²SCAN+rVV10, optB88-vdW and BEEF-vdW are single points on those. These calculations missed our marks against measured monolayers, as their changes of work function are off by 69 to 87%, mostly too negative, and their energies are unchecked. A second, harder search of 55 random layers found a packing over 0.1 eV lower for 3 of them, by up to 0.3 eV (16%). It moved their changes of work function, which depend strongly on the packing, by about 0.14 eV (12%) on average, and by up to 1.6 eV."], "members": [{"member": "R–COOH → RCOO* + ½ H₂", "rev-vdW-DF2": -1.4, "r²SCAN+rVV10": -1.31, "optB88-vdW": -1.33, "BEEF-vdW": -1.16}, {"member": "R–SH → RS* + ½ H₂", "rev-vdW-DF2": -1.61, "r²SCAN+rVV10": -1.54, "optB88-vdW": -1.56, "BEEF-vdW": -1.42}], "agreement": {"margin": 0.3, "all methods": {"on_each_member's_sign": {"agree": 2, "disagree": 0}, "on_each_pair's_order": {"agree": 0, "disagree": 0, "too_close_to_tell": 1}}, "r²SCAN+rVV10 against rev-vdW-DF2": {"on_each_member's_sign": {"agree": 2, "disagree": 0}, "on_each_pair's_order": {"agree": 0, "disagree": 0, "too_close_to_tell": 1}, "mean_difference": 0.08, "mean_absolute_difference_as_percent_of_the_mean_size": 5.3, "mean_absolute_difference_in_changes_between_members_as_percent_of_their_mean_size": null}, "optB88-vdW against rev-vdW-DF2": {"on_each_member's_sign": {"agree": 2, "disagree": 0}, "on_each_pair's_order": {"agree": 0, "disagree": 0, "too_close_to_tell": 1}, "mean_difference": 0.06, "mean_absolute_difference_as_percent_of_the_mean_size": 4.0, "mean_absolute_difference_in_changes_between_members_as_percent_of_their_mean_size": null}, "BEEF-vdW against rev-vdW-DF2": {"on_each_member's_sign": {"agree": 2, "disagree": 0}, "on_each_pair's_order": {"agree": 0, "disagree": 0, "too_close_to_tell": 1}, "mean_difference": 0.215, "mean_absolute_difference_as_percent_of_the_mean_size": 14.3, "mean_absolute_difference_in_changes_between_members_as_percent_of_their_mean_size": null}}}]}